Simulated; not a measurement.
{"formula": "Ca4Ir3", "space_group": "C2/c", "property": "Bader charges", "method": {"name": "r²SCAN, with Bader's analysis of the density", "program": "our DFT code", "known_error": "In our tests on over 100 crystals, our DFT code's and VASP's mean charges of an element differed by 0.01 e in the median, and by about 0.3 e at most, in perchlorates, where our DFT code's match a calculation with all the electrons."}, "notes": ["Sites are numbered by element in the order of the structure's list, and are given only where an element's atoms differ by 0.05 e or more.", "A Bader charge is not an oxidation state: in a salt it's usually smaller, and in an alloy it also counts how the atoms share the space.", "Our own script averages the atoms' charges, and gives any maximum of the density on a bond between two like atoms of a non-metal or metalloid to those atoms.", "Electrons between the atoms, as in an electride, count as an atom's unless the density has a maximum there.", "The values leave out spin–orbit coupling."], "structure": {"cell": {"a": 9.291, "b": 6.875, "c": 11.282, "beta": 105.04}, "sites": [["Ca", "8f", 0.0464, 0.2437, 0.4811], ["Ca", "8f", 0.2054, 0.4347, 0.7821], ["Ir", "4e", 0, 0.9366, 0.25], ["Ir", "8f", 0.2111, 0.1052, 0.9332]], "relaxed_in": "r²SCAN", "starting_structure": "a guess, made by putting other elements into another crystal's structure, and relaxing or resizing it with learned potentials"}, "values": {"mean_charges_e": {"Ca": 1.3, "Ir": -1.73}, "charges_of_unlike_sites_e": {"Ca1": 1.33, "Ca2": 1.27, "Ir1": -1.68, "Ir2": -1.76}, "mean_basin_volumes_Å3": {"Ca": 16.0, "Ir": 36.7}}, "ground_state": {"method": "r²SCAN", "program": "our DFT code", "energy_above_hull_meV_per_atom": 0, "magnetic_order": "none"}, "run_times": {"this_property": ["Our DFT code, r²SCAN single point with Bader charges (14 atoms, 300 k-points): 20 s on 16 vCPUs (AMD EPYC)."]}}